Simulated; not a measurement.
{"formula": "AuCr2S4", "space_group": "Fd-3m", "property": "magnetic ground state among collinear orders", "method": {"name": "r²SCAN", "program": "dft", "known_error": "On metals of V to Ni other than oxides and halides in our tests, it told rightly whether a magnet has a net moment or is an antiferromagnet in 82 of 96, made strong magnets' net moments 14% too large on average, and gave moments to 13 of 22 that have no magnetic order. Its competing phases and elements may have used one too. Put on one zero, their energies agreed within 0.13 meV per atom in nine of ten, but about one magnetic run in fifty ended in another state."}, "notes": ["The moments are spins alone, and a site's is that within a sphere whose radius is about 0.4 of its atom's shortest bond.", "The values with spin–orbit coupling rest on a further run, with no atom moved and the spins started along c. All the others leave it out.", "The polarisation is averaged over about 0.1 eV.", "Moments that are too large can reverse the polarisation's sign, as they do in iron.", "In our tests r²SCAN made most magnetic metals' net moments too large, a few by over half. A weak moment can be several times too large, and even a large one may not be real.", "Without a U, r²SCAN can turn an insulating sulfide or selenide with moments into a metal, as r²SCAN did GaV₄S₈ in our tests, though most such metals had no gap in HSE06 either."], "caution": "Some of these results are doubtful; see the notes after them.", "values": {"magnetic_order": "ferromagnetic", "kind_of_order_is_decided_in_this_method": true, "net_moment_μB_per_formula_unit": 5.22, "magnetisation_T": 0.47, "site_moments_μB": {"Au": -0.14, "Cr": 2.71, "S": -0.15}, "spin_polarisation_at_fermi_level_percent": 60, "with_spin_orbit": {"sizes_of_spin_moments_μB": {"Cr": 2.72}, "net_spin_moment_μB_per_formula_unit": 5.31}, "without_it_on_the_same_k_points": {"sizes_of_spin_moments_μB": {"Cr": 2.72}, "net_spin_moment_μB_per_formula_unit": 5.3}, "list_of_orders": [{"order": "parallel spins", "energy_meV_per_magnetic_atom": 0}, {"order": "spins opposed in 1/4 of the Cr–Cr pairs at 3.57 Å and half at 6.18 Å", "energy_meV_per_magnetic_atom": 42}, {"order": "spins opposed in 1/3 of the Cr–Cr pairs at 3.57 Å and 2/3 at 6.18 Å", "energy_meV_per_magnetic_atom": 53}, {"order": "spins opposed in 2/3 of the Cr–Cr pairs at 3.57 Å and 1/3 at 6.18 Å", "energy_meV_per_magnetic_atom": 81}]}, "structure": {"origin_choice": 2, "cell": {"a": 10.095}, "sites": [["Au", "8a", 0.125, 0.125, 0.125], ["Cr", "16d", 0.5, 0.5, 0.5], ["S", "32e", 0.2633, 0.2633, 0.2633]], "relaxed_in": "r²SCAN", "starting_structure": "a guess, made by putting other elements into another crystal's structure, and relaxing or resizing it with learned potentials"}, "ground_state": {"method": "r²SCAN", "program": "dft", "energy_above_hull_meV_per_atom": 58}, "notes_on_the_results": {"notes": ["By their coarse meshes of k-points, the list's energies can be several meV off.", "This is the lowest state found from six collinear starts. The list's distances and energies, per Cr, are from rougher runs with fewer k-points, on the structure relaxed from parallel spins. With the two compared states relaxed and with the full k-points, the best other state lies 37 meV per Cr higher. The list leaves out further states, from +98 up."]}}